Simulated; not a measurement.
{"material": "Fm-3m Cu(111) on C2/m Lu₂Si₂O₇(110)", "family": "metals on semiconductors and insulators", "design": {"substrate": "Lu2Si2O7", "film": "Cu", "fit": 1}, "method": "One abrupt interface between two stoichiometric slabs in vacuum, at 0 K, with the film strained to the substrate. Indices are on the axes of each space group's standard setting. Each crystal was relaxed beforehand in r²SCAN+rVV10 in VASP. The learned potential PET-MAD ranked its faces and endings, and with D3 chose the arrangement, and but for magnetic metals and some other magnets set the film's thinning and inner displacements and each slab's far face, which DFT holds as they are. r²SCAN+rVV10 in our DFT code (PAW, 480 eV, dipole correction) relaxed up to 6 Å on each side of the interface, and the same atoms of each slab alone, for up to three pairs of endings. The values are those of the pair with the highest work of separation less the cost of its two cuts, which is the potential's less what the bare slabs gain in DFT. Band edges are those of the unstrained bulk crystals in HSE06, plus any spin–orbit shift from r²SCAN in VASP, lined up by the atoms' potentials in each slab's middle, and followed to the interface along any field there.", "check_against_measurements": {"summary": "The barriers were compared with published measurements on 249 pairs, whatever face was measured and with a pair's two barriers related by its measured gap, and were 0.45 eV off for electrons and 0.53 for holes (root mean square), with the largest misses on wide gaps. Their differences between two substrates under one metal beat predicting none, though for electrons only narrowly without the gaps of over 5 eV, but those between two metals on one substrate didn't: they were 0.44 eV off against 0.38, though 70% of those measured at 0.2 eV or more had the right sign. The works were compared with those of 62 pairs, mostly from liquid drops on ceramics or glass and then raised by 28% (the median by which the solid metals' calculated surface energies exceed their liquids' measured surface tensions), and were 0.76 J/m² too high on average, most of all on nitrides, SiC and diamond, and their differences were worse than predicting none (1.04 against 0.54 J/m²). The dipole is unchecked. Where two metals' barriers were calculated to differ by 0.65 eV or more, the measured difference was typically a third of that, so a ranking of metals is the calculation's, and may not hold in real contacts. The 25 electron barriers that were calculated at 0.6 eV or less, with 1.5 eV or more for holes, were 0.5 eV too low on average. About a fifth of the library was added after this comparison: most of its magnets, ordered alloys and semimetals, every crystal of over 24 atoms, and those with Pr, Nd or a noble gas. Eleven electron barriers with those metals, seven of them Cr's, were then 0.77 eV off, or 0.43 without Cr on BN, which was 2.2 eV too low. Three more were stopped unfinished.", "properties": {"electron barrier": {"bar": "missed, with an error in a change of substrate of 0.63 eV, against a bar of 0.40 and 1.31 for predicting no change", "least_change_taken_as_resolved": "0.65 eV"}, "hole barrier": {"bar": "missed, with an error in a change of substrate of 0.80 eV, against a bar of 0.40 and 1.71 for predicting no change", "least_change_taken_as_resolved": "0.8 eV"}}, "failed": {"a barrier's change between two metals on one substrate": "an error of 0.44 eV, against a bar of 0.40 and 0.38 for predicting no change", "work of separation": "an error in a change of 1.04 J/m², against a bar of 0.45 and 0.54 for predicting no change"}}, "warnings": ["The 4f electrons of Lu are held in the core, as for a trivalent atom, by pslibrary's PAW files with an added f projector that was set by agreement with VASP.", "Nothing tests how far the two crystals would react in time, or whether this interface could be grown. Other faces, endings or oxygen contents can give very different values."], "caution": "Some of these results are doubtful; see the notes after them.", "substrate": {"formula": "Lu2Si2O7", "space_group": "C2/m", "lattice_lengths_A": [6.701, 8.735, 4.699], "face": "(110)", "cells_in_the_ending": 1, "outer_planes_before_relaxing": "O₂, Lu at 0.4 Å, Si at 0.9 Å, O at 1.6 Å", "on_the_relaxed_bare_face": "each element's outermost atom lies at a depth of 0.0 Å for O, 0.6 Å for Lu and 0.9 Å for Si", "hse06_gap_eV": 6.72, "r2scan_rvv10_gap_without_spin_orbit_coupling_eV": 5.47, "spin_orbit_coupling_included": true, "bare_ionisation_energy_eV": 8.27, "bare_electron_affinity_eV": 1.54}, "film": {"formula": "Cu", "space_group": "Fm-3m", "lattice_lengths_A": [3.569, 3.569, 3.569], "face": "(111)", "cells_in_the_ending": 1, "outer_planes_before_relaxing": "Cu, Cu at 2.1 Å", "note": "The lattice lengths are the unstrained crystal's, and the bare levels the strained film's.", "bare_work_function_eV": 4.85}, "fit": "9 cells of Cu(111) on 2 of Lu₂Si₂O₇(110), with [1-32] along [1-12], in 51.3 Å² and 142 atoms; the film is strained by +3.3% and +0.1% in the plane and −1.0% along its normal", "values": {"electron_barrier_eV": 2.35, "hole_barrier_eV": 4.37, "work_of_separation_J_per_m2": 0.91, "shortest_distance_across_A": 2.1, "interface_dipole_eV": 0.95}, "standard_errors": {}, "definitions": {"electron_barrier_eV": "The substrate's conduction edge less the Fermi level.", "hole_barrier_eV": "The Fermi level less the substrate's valence edge.", "work_of_separation_J_per_m2": "The energy to part the interface into two relaxed slabs, with the film still strained.", "shortest_distance_across_A": "The shortest distance between an atom of the substrate and one of the film.", "interface_dipole_eV": "How far joining raises the film's levels against the substrate's, from where a common vacuum level puts them."}, "search": ["the learned potential PET-MAD, with D3's dispersion, relaxed 32 placings, and has a work of separation of 1.08 J/m² for this one", "Lu₂Si₂O₇ ends, before relaxing and in one cell of its face, in O₂, Lu at 0.4 Å, Si at 0.9 Å, O at 1.6 Å"], "other_endings": [], "bonding": "shortest distance across 2.10 Å (Cu–O, the film's atom first); contacts within 1.17 times their covalent radii and 0.7 Å of both atoms' shortest: Cu–O 5.8 per nm² at 2.10–2.31 Å, Cu–Lu 9.7 per nm² at 2.87–3.31 Å", "structure": {"cell_A": [[3.995, 5.46, 0.0], [-5.404, 5.46, 0.0], [0.0, 0.0, 46.08]], "symbols": "O O Lu Si O O O Si Lu O O O O Lu Si O O O Si Lu O O O O Lu Si O O O Si Lu O O O O Lu Si O O O Si Lu O O O O Lu Si O O O Si Lu O O O O Lu Si O O O Si Lu O O O O Lu Si O O O Si Lu O O O O Lu Si O O O Si Lu O O Cu Cu Cu Cu Cu Cu Cu Cu Cu Cu Cu Cu Cu Cu Cu Cu Cu Cu Cu Cu Cu Cu Cu Cu Cu Cu Cu Cu Cu Cu Cu Cu Cu Cu Cu Cu Cu Cu Cu Cu Cu Cu Cu Cu Cu Cu Cu Cu Cu Cu Cu Cu Cu Cu", "substrate_atoms": 88, "positions_from_the_learned_potential_A": [[-2.65, 5.82, 7.21], [-0.39, 2.68, 6.96], [1.1, 4.0, 7.61], [-1.94, 7.11, 7.87], [-3.06, 8.09, 8.63], [-0.98, 6.58, 9.12], [0.41, 4.35, 9.56], [-5.16, 5.54, 10.25], [1.86, 2.99, 10.72], [2.99, 4.87, 11.05], [-4.26, 6.46, 11.25], [-2.12, 7.72, 12.33], [0.72, 3.92, 12.35], [-2.82, 5.71, 12.77], [-1.2, 8.73, 13.22], [-2.12, 9.87, 13.94], [0.24, 2.4, 14.38], [-3.51, 5.86, 14.82], [0.96, 1.53, 15.54], [2.59, 4.55, 15.99], [-0.95, 6.34, 16.41], [-3.51, 8.0, 16.42], [-1.42, 9.25, 17.57], [1.42, 5.45, 17.59], [-2.11, 7.24, 18.01], [0.21, 4.8, 18.46], [-0.01, 0.48, 19.18], [0.94, 3.93, 19.62], [-2.81, 7.39, 20.06], [1.67, 3.06, 20.78], [-1.41, 6.08, 21.23], [0.46, 2.41, 21.65], [2.6, 4.07, 21.67], [0.01, 5.35, 22.74], [-2.54, 6.96, 22.96], [-1.36, 8.79, 23.27], [-3.78, 6.27, 23.73], [0.71, 1.92, 24.51], [1.47, 5.11, 24.78], [-1.82, 9.17, 25.38], [2.37, 4.6, 26.03], [-0.04, 2.27, 26.5], [1.54, 3.58, 26.97], [-1.6, 6.05, 26.75], [2.05, 5.82, 7.21], [-1.1, 8.14, 6.96], [-3.6, 4.0, 7.61], [-1.24, 1.65, 7.87], [-2.35, 2.63, 8.63], [-0.28, 1.12, 9.12], [-4.29, 4.35, 9.56], [-0.46, 5.54, 10.25], [-2.84, 2.99, 10.72], [-1.71, 4.87, 11.05], [0.44, 6.46, 11.25], [-1.42, 2.26, 12.33], [0.01, 9.38, 12.35], [1.88, 5.71, 12.77], [-0.49, 3.27, 13.22], [-1.42, 4.41, 13.94], [-0.47, 7.86, 14.38], [1.19, 5.86, 14.82], [0.26, 6.99, 15.54], [-2.11, 4.55, 15.99], [-0.24, 0.88, 16.41], [1.19, 8.0, 16.42], [-0.71, 3.79, 17.57], [-3.28, 5.45, 17.59], [-1.41, 1.78, 18.01], [-4.49, 4.8, 18.46], [-0.71, 5.93, 19.18], [-3.76, 3.93, 19.62], [1.89, 7.39, 20.06], [0.96, 8.52, 20.78], [3.29, 6.08, 21.23], [-0.24, 7.87, 21.65], [-2.1, 4.07, 21.67], [-4.67, 5.33, 22.74], [2.18, 6.93, 22.96], [-0.66, 3.34, 23.27], [0.93, 6.25, 23.73], [0.09, 7.42, 24.5], [-3.2, 5.19, 24.81], [-1.12, 3.74, 25.38], [-2.22, 4.76, 26.04], [-0.56, 7.86, 26.49], [-3.06, 3.84, 27.06], [2.91, 5.89, 26.83], [2.28, 6.74, 39.12], [-0.29, 0.89, 37.12], [2.6, 5.35, 35.11], [2.22, 6.8, 33.11], [-0.35, 0.95, 31.12], [2.6, 5.55, 28.96], [0.48, 8.56, 39.12], [-2.09, 2.71, 37.12], [0.8, 7.17, 35.11], [0.4, 8.62, 33.11], [-2.18, 2.81, 31.14], [0.72, 7.23, 29.18], [-0.99, 3.7, 39.12], [0.45, 3.32, 37.12], [-0.66, 2.32, 35.11], [-1.03, 3.77, 33.1], [0.43, 3.41, 31.12], [-0.72, 2.46, 29.25], [-1.32, 10.37, 39.12], [-3.89, 4.53, 37.12], [-1.0, 8.99, 35.11], [-1.37, 10.43, 33.1], [-3.93, 4.61, 31.1], [-1.1, 9.05, 29.17], [-2.79, 5.52, 39.12], [-1.36, 5.14, 37.12], [-2.46, 4.14, 35.11], [-2.83, 5.6, 33.08], [-1.44, 5.19, 31.03], [-2.58, 4.16, 29.03], [-0.25, 6.13, 39.12], [1.18, 5.74, 37.12], [0.07, 4.75, 35.11], [-0.31, 6.18, 33.08], [1.15, 5.81, 31.08], [0.02, 4.84, 29.08], [0.82, 1.88, 39.12], [-3.16, 6.96, 37.12], [-4.26, 5.96, 35.11], [0.77, 1.94, 33.09], [-3.19, 7.07, 31.03], [-4.33, 6.08, 29.14], [-2.06, 7.95, 39.12], [-0.62, 7.56, 37.12], [-1.73, 6.57, 35.11], [-2.12, 8.02, 33.09], [-0.72, 7.61, 31.1], [-1.78, 6.62, 28.96], [1.55, 4.31, 39.12], [-2.43, 9.38, 37.12], [1.87, 2.93, 35.11], [1.5, 4.38, 33.12], [2.89, 4.03, 31.06], [1.82, 3.05, 28.97]], "relaxed_positions_A": [[-2.65, 5.82, 7.21], [-0.39, 2.68, 6.96], [1.1, 4.0, 7.61], [-1.94, 7.11, 7.87], [-3.06, 8.09, 8.63], [-0.98, 6.58, 9.12], [0.41, 4.35, 9.56], [-5.16, 5.54, 10.25], [1.86, 2.99, 10.72], [2.99, 4.87, 11.05], [-4.26, 6.46, 11.25], [-2.12, 7.72, 12.33], [0.72, 3.92, 12.35], [-2.82, 5.71, 12.77], [-1.2, 8.73, 13.22], [-2.12, 9.87, 13.94], [0.24, 2.4, 14.38], [-3.51, 5.86, 14.82], [0.96, 1.53, 15.54], [2.59, 4.55, 15.99], [-0.95, 6.34, 16.41], [-3.51, 8.0, 16.42], [-1.42, 9.25, 17.57], [1.42, 5.45, 17.59], [-2.11, 7.24, 18.01], [0.21, 4.8, 18.46], [-0.01, 0.48, 19.18], [0.94, 3.93, 19.62], [-2.81, 7.39, 20.06], [1.67, 3.06, 20.78], [-1.41, 6.08, 21.23], [0.46, 2.41, 21.65], [2.6, 4.07, 21.67], [-0.01, 5.34, 22.71], [-2.53, 6.97, 22.92], [-1.36, 8.79, 23.24], [-3.78, 6.26, 23.68], [0.72, 1.91, 24.46], [1.47, 5.08, 24.71], [-1.81, 9.15, 25.33], [2.38, 4.6, 25.97], [-0.01, 2.25, 26.45], [1.54, 3.59, 26.91], [-1.59, 6.04, 26.63], [2.05, 5.82, 7.21], [-1.1, 8.14, 6.96], [-3.6, 4.0, 7.61], [-1.24, 1.65, 7.87], [-2.35, 2.63, 8.63], [-0.28, 1.12, 9.12], [-4.29, 4.35, 9.56], [-0.46, 5.54, 10.25], [-2.84, 2.99, 10.72], [-1.71, 4.87, 11.05], [0.44, 6.46, 11.25], [-1.42, 2.26, 12.33], [0.01, 9.38, 12.35], [1.88, 5.71, 12.77], [-0.49, 3.27, 13.22], [-1.42, 4.41, 13.94], [-0.47, 7.86, 14.38], [1.19, 5.86, 14.82], [0.26, 6.99, 15.54], [-2.11, 4.55, 15.99], [-0.24, 0.88, 16.41], [1.19, 8.0, 16.42], [-0.71, 3.79, 17.57], [-3.28, 5.45, 17.59], [-1.41, 1.78, 18.01], [-4.49, 4.8, 18.46], [-0.71, 5.93, 19.18], [-3.76, 3.93, 19.62], [1.89, 7.39, 20.06], [0.96, 8.52, 20.78], [3.29, 6.08, 21.23], [-0.24, 7.87, 21.65], [-2.1, 4.07, 21.67], [-4.69, 5.33, 22.7], [2.18, 6.94, 22.92], [-0.66, 3.33, 23.25], [0.93, 6.25, 23.69], [0.09, 7.42, 24.45], [-3.19, 5.14, 24.71], [-1.13, 3.68, 25.34], [-2.23, 4.73, 25.97], [-0.57, 7.85, 26.44], [-3.1, 3.84, 27.0], [2.93, 5.9, 26.74], [2.28, 6.76, 39.16], [-0.28, 0.92, 37.16], [2.61, 5.38, 35.15], [2.21, 6.84, 33.13], [-0.38, 0.97, 31.12], [2.57, 5.54, 28.99], [0.48, 8.58, 39.16], [-2.08, 2.74, 37.16], [0.81, 7.2, 35.15], [0.4, 8.65, 33.13], [-2.2, 2.81, 31.13], [0.69, 7.24, 29.16], [-0.98, 3.73, 39.16], [0.45, 3.34, 37.16], [-0.66, 2.34, 35.15], [-1.04, 3.8, 33.12], [0.4, 3.42, 31.11], [-0.74, 2.47, 29.22], [-1.32, 10.4, 39.16], [-3.88, 4.55, 37.16], [-0.99, 9.02, 35.15], [-1.38, 10.46, 33.12], [-3.96, 4.62, 31.09], [-1.11, 9.06, 29.16], [-2.78, 5.55, 39.16], [-1.35, 5.16, 37.16], [-2.46, 4.16, 35.15], [-2.84, 5.63, 33.11], [-1.46, 5.2, 31.03], [-2.6, 4.18, 29.0], [-0.25, 6.15, 39.16], [1.18, 5.77, 37.16], [0.08, 4.77, 35.15], [-0.32, 6.21, 33.1], [1.12, 5.82, 31.08], [-0.01, 4.84, 29.09], [0.82, 1.91, 39.16], [-3.15, 6.98, 37.16], [-4.26, 5.98, 35.15], [0.76, 1.97, 33.11], [-3.22, 7.07, 31.04], [-4.36, 6.09, 29.13], [-2.05, 7.97, 39.16], [-0.62, 7.59, 37.16], [-1.73, 6.59, 35.15], [-2.12, 8.05, 33.12], [-0.73, 7.63, 31.11], [-1.8, 6.65, 28.98], [1.55, 4.33, 39.16], [-2.42, 9.41, 37.16], [1.88, 2.95, 35.15], [1.49, 4.41, 33.13], [2.87, 4.03, 31.06], [1.79, 3.05, 28.94]], "largest_force_eV_per_A": 0.061}, "notes_on_the_results": {"known_limit": "Against measurements of liquid metals on crystals with a gap, this method's works of separation did worse than predicting no change. They are those of ideal, clean faces, and can be many times the measured ones, above all on diamond, SiC and nitrides. Where our DFT code holds a lanthanide's 4f shell in the core, it uses pslibrary's PAW files with an added f projector. That projector was set by agreement with VASP, so a repeat in VASP isn't wholly independent. "}, "run_times": ["structure search with the learned potential PET-MAD and D3 (142 atoms): 226 s on 16 vCPUs (Intel Xeon).", "r²SCAN+rVV10 potentials and edges of a bulk crystal in our DFT code (11 atoms): 4 s on 16 vCPUs (AMD EPYC).", "HSE06 band edges of a bulk crystal in our DFT code (11 atoms): 17 s on 16 vCPUs (AMD EPYC).", "r²SCAN+rVV10 relaxation of a slab in our DFT code, 2 runs (88 to 142 atoms): 295 to 3,375 s each on 16 vCPUs (AMD EPYC).", "r²SCAN+rVV10 single point of a slab in our DFT code, 2 runs (88 to 142 atoms): 311 to 2,993 s each on 16 vCPUs (Intel Xeon).", "r²SCAN+rVV10 relaxation of a slab in our DFT code (54 atoms): 68 s on 16 vCPUs (AMD EPYC).", "r²SCAN+rVV10 single point of a slab in our DFT code (54 atoms): 75 s on 16 vCPUs (AMD EPYC)."]}